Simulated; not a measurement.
{"material": "R-3m RbLuO₂(10-14) on I4/mmm Sr₂ZnN₂(110)", "family": "junctions of semiconductors and insulators", "design": {"substrate": "Sr2ZnN2", "film": "RbLuO2", "fit": 1}, "method": "One abrupt interface between two stoichiometric slabs in vacuum, at 0 K, with the film strained to the substrate. Indices are on the axes of each space group's standard setting. Each crystal was relaxed beforehand in r²SCAN+rVV10 in VASP. The learned potential PET-MAD ranked its faces and endings, and with D3 chose the arrangement, and but for magnetic metals and some other magnets set the film's thinning and inner displacements and each slab's far face, which DFT holds as they are. r²SCAN+rVV10 in our DFT code (PAW, 480 eV, dipole correction) relaxed up to 6 Å on each side of the interface, and the same atoms of each slab alone, for up to three pairs of endings. The values are those of the pair with the highest work of separation less the cost of its two cuts, which is the potential's less what the bare slabs gain in DFT. Band edges are those of the unstrained bulk crystals in HSE06, plus any spin–orbit shift from r²SCAN in VASP, lined up by the atoms' potentials in each slab's middle, and followed to the interface along any field there.", "check_against_measurements": {"summary": "The valence offsets were compared with published measurements on 103 pairs, whatever face was measured, and the conduction offsets on 40, many of them derived from measured gaps. They were 0.91 and 0.93 eV off (root mean square). Half of the valence offsets were within 0.38 eV, but 19 missed by over 1 eV, and the worst by 3.9 eV. Sorted afterwards, those with a face that is said to be made neutral by a partly filled plane, or with a warning of a field, did no better than predicting no change, and those with a gap of over 6 eV were about 1.2 eV off. The work and the dipole are unchecked. About a fifth of the library was added after this comparison: most of its magnets, ordered alloys and semimetals, every crystal of over 24 atoms, and those with Pr, Nd or a noble gas.", "properties": {"valence offset": {"bar": "missed, with a mean error in a change of 0.92 eV, against a bar of 0.35 and 1.76 for predicting no change", "least_change_taken_as_resolved": "0.95 eV"}, "conduction offset": {"bar": "missed, with a mean error in a change of 0.70 eV, against a bar of 0.35 and 1.42 for predicting no change", "least_change_taken_as_resolved": "0.95 eV"}}}, "known_limit": "Where our DFT code holds a lanthanide's 4f shell in the core, it uses pslibrary's PAW files with an added f projector. That projector was set by agreement with VASP, so a repeat in VASP isn't wholly independent. Our DFT code often warns that a k-mesh, which is shifted off Γ, lacks the crystal's symmetry. For 107 bulk crystals with that warning, the HSE06 gaps were within 0.1 eV of VASP's. Its effect on the slabs is untested.", "warnings": ["The 4f electrons of Lu are held in the core, as for a trivalent atom, by pslibrary's PAW files with an added f projector that was set by agreement with VASP.", "Nothing tests how far the two crystals would react in time, or whether this interface could be grown. Other faces, endings or oxygen contents can give very different values."], "substrate": {"formula": "Sr2ZnN2", "space_group": "I4/mmm", "lattice_lengths_A": [3.841, 3.841, 12.784], "face": "(110)", "cells_in_the_ending": 1, "outer_planes_before_relaxing": "Sr₂ZnN₂, Sr₂ZnN₂ at 2.7 Å", "on_the_relaxed_bare_face": "each element's outermost atom lies at a depth of 0.0 Å for Zn, 0.0 Å for Sr and 0.1 Å for N", "hse06_gap_eV": 1.62, "r2scan_rvv10_gap_without_spin_orbit_coupling_eV": 1.08, "spin_orbit_coupling_included": true, "bare_ionisation_energy_eV": 3.82, "bare_electron_affinity_eV": 2.2}, "film": {"formula": "RbLuO2", "space_group": "R-3m", "lattice_lengths_A": [3.366, 3.366, 19.334], "face": "(10-14)", "cells_in_the_ending": 1, "outer_planes_before_relaxing": "RbLuO, O at 0.5 Å, RbLuO at 2.7 Å", "on_the_relaxed_bare_face": "each element's outermost atom lies at a depth of 0.0 Å for Rb, 0.3 Å for O and 0.6 Å for Lu", "note": "The lattice lengths are the unstrained crystal's, and the bare levels the strained film's.", "hse06_gap_eV": 5.17, "r2scan_rvv10_gap_without_spin_orbit_coupling_eV": 4.17, "spin_orbit_coupling_included": true, "bare_ionisation_energy_eV": 4.73, "bare_electron_affinity_eV": -0.44}, "fit": "4 cells of RbLuO₂(10-14) on 3 of Sr₂ZnN₂(110), with [1-210] along [1-1-1], in 104.2 Å² and 263 atoms; the film is strained by +4.0% and −1.2% in the plane and −0.2% along its normal", "values": {"valence_offset_eV": -1.95, "conduction_offset_eV": 1.6, "work_of_separation_J_per_m2": 0.58, "shortest_distance_across_A": 2.51, "interface_dipole_eV": -1.04, "alignment": "straddling (type I), with the lower conduction edge in Sr₂ZnN₂ and the higher valence edge in Sr₂ZnN₂"}, "standard_errors": {}, "definitions": {"valence_offset_eV": "The film's valence edge less the substrate's.", "conduction_offset_eV": "The film's conduction edge less the substrate's.", "work_of_separation_J_per_m2": "The energy to part the interface into two relaxed slabs, with the film still strained.", "shortest_distance_across_A": "The shortest distance between an atom of the substrate and one of the film.", "interface_dipole_eV": "How far joining raises the film's levels against the substrate's, from where a common vacuum level puts them."}, "search": ["the learned potential PET-MAD, with D3's dispersion, relaxed 32 placings, and has a work of separation of 0.58 J/m² for this one", "Sr₂ZnN₂ ends, before relaxing and in one cell of its face, in Sr₂ZnN₂, Sr₂ZnN₂ at 2.7 Å", "RbLuO₂ ends, before relaxing and in one cell of its face, in RbLuO, O at 0.5 Å, RbLuO at 2.7 Å"], "other_endings": [], "bonding": "shortest distance across 2.51 Å (Lu–N, the film's atom first); contacts within 1.17 times their covalent radii and 0.7 Å of both atoms' shortest: Lu–N 1.9 per nm² at 2.51–2.52 Å, O–Sr 2.9 per nm² at 2.61–2.63 Å, Rb–Zn 1.9 per nm² at 2.99–3.70 Å, Lu–Zn 2.9 per nm² at 3.09–3.61 Å, Lu–Sr 1.9 per nm² at 3.16–3.33 Å, Rb–N 2.9 per nm² at 3.21–3.36 Å, Rb–Sr 3.8 per nm² at 3.28–3.44 Å", "structure": {"cell_A": [[2.716, 6.392, 0.0], [-13.581, 6.392, 0.0], [0.0, 0.0, 56.0]], "symbols": "Sr Sr Zn N N Sr Sr Zn N N Sr Sr Zn N N Sr Sr Zn N N Sr Sr Zn N N Sr Sr Zn N N Sr Sr Zn N N Sr Sr Zn N N Sr Sr Zn N N Sr Sr Zn N N Sr Sr Zn N N Sr Sr Zn N N Sr Sr Zn N N Sr Sr Zn N N Sr Sr Zn N N Sr Sr Zn N N Sr Sr Zn N N Sr Sr Zn N N Sr Sr Zn N N Sr Sr Zn N N Sr Sr Zn N N Sr Sr Zn N N Sr Sr Zn N N Sr Sr Zn N N Sr Sr Zn N N Sr Sr Zn N N Sr Sr Zn N N O Rb Lu O O Rb Lu O O Rb Lu O O Rb Lu O O Rb Lu O O Rb Lu O O Rb Lu O O Rb Lu O O Rb Lu O O Rb Lu O O Rb Lu O O Rb Lu O O Rb Lu O O Rb Lu O O Rb Lu O O Rb Lu O O Rb Lu O O Rb Lu O O Rb Lu O O Rb Lu O O Rb Lu O O Rb Lu O O Rb Lu O O Rb Lu O O Rb Lu O O Rb Lu O O Rb Lu O O Rb Lu O O Rb Lu O O Rb Lu O O Rb Lu O O Rb Lu O", "substrate_atoms": 135, "positions_from_the_learned_potential_A": [[-8.15, 10.69, 6.84], [-5.43, 8.48, 6.84], [-8.15, 6.39, 6.78], [-8.15, 8.21, 6.89], [-8.16, 4.57, 6.89], [-8.15, 4.38, 9.52], [-8.15, 8.41, 9.52], [-5.43, 6.39, 9.48], [-5.43, 8.21, 9.48], [-8.15, 10.96, 9.49], [-8.15, 10.76, 12.22], [-5.43, 8.41, 12.22], [-2.72, 6.39, 12.22], [-8.15, 8.22, 12.22], [-8.15, 4.57, 12.22], [-8.15, 4.37, 14.93], [-8.15, 8.41, 14.93], [-5.43, 6.39, 14.93], [-5.43, 8.22, 14.93], [-8.15, 10.96, 14.93], [-8.15, 10.76, 17.65], [-5.43, 8.41, 17.65], [-8.15, 6.39, 17.65], [-8.15, 8.22, 17.65], [-8.15, 4.57, 17.65], [-8.15, 4.37, 20.37], [-8.15, 8.41, 20.37], [-5.43, 6.39, 20.37], [-5.43, 8.22, 20.37], [-8.15, 10.96, 20.37], [-8.15, 10.76, 23.08], [-5.43, 8.41, 23.08], [-8.15, 6.39, 23.08], [-8.15, 8.22, 23.08], [-8.15, 4.57, 23.08], [-8.16, 4.35, 25.7], [-8.14, 8.48, 25.71], [-5.45, 6.31, 25.77], [-5.37, 8.14, 25.73], [-8.19, 11.05, 25.79], [-8.07, 10.88, 28.49], [-5.46, 8.37, 28.25], [-8.12, 6.37, 28.18], [-7.98, 8.17, 28.24], [-8.21, 4.55, 28.31], [0.0, 4.3, 6.84], [-10.86, 8.48, 6.84], [2.71, 6.39, 6.78], [-0.0, 1.82, 6.89], [-10.88, 10.96, 6.89], [-10.87, 10.77, 9.52], [-0.0, 2.02, 9.52], [-10.87, 6.39, 9.48], [-10.87, 8.21, 9.48], [-0.01, 4.57, 9.49], [0.0, 4.37, 12.22], [-10.86, 8.41, 12.22], [-8.15, 6.39, 12.22], [0.0, 1.83, 12.22], [-10.86, 10.96, 12.22], [-10.86, 10.76, 14.93], [0.0, 2.02, 14.93], [-10.86, 6.39, 14.93], [-10.86, 8.22, 14.93], [0.0, 4.57, 14.93], [0.0, 4.37, 17.65], [-10.86, 8.41, 17.65], [0.0, 0.0, 17.65], [0.0, 1.83, 17.65], [-10.86, 10.96, 17.65], [-10.86, 10.76, 20.37], [0.0, 2.02, 20.37], [-10.86, 6.39, 20.37], [-10.86, 8.22, 20.37], [0.0, 4.57, 20.37], [0.0, 4.37, 23.08], [-10.86, 8.41, 23.08], [0.0, 0.0, 23.08], [0.0, 1.83, 23.08], [-10.86, 10.96, 23.08], [-10.84, 10.82, 25.76], [0.03, 2.03, 25.86], [-10.84, 6.48, 25.81], [-10.82, 8.31, 25.81], [0.03, 4.56, 25.88], [0.13, 4.35, 28.42], [-10.58, 8.58, 28.49], [-13.47, 6.56, 28.68], [0.24, 1.97, 28.57], [-10.82, 11.12, 28.78], [-5.43, 4.3, 6.84], [-2.72, 2.09, 6.84], [-2.72, 6.39, 6.78], [-2.72, 8.21, 6.89], [-2.73, 4.57, 6.89], [-2.72, 4.38, 9.52], [-2.72, 8.41, 9.52], [-0.0, 6.39, 9.48], [-2.72, 1.82, 9.48], [-5.44, 4.57, 9.49], [-5.43, 4.37, 12.22], [-2.72, 2.02, 12.22], [2.72, 6.39, 12.22], [-2.72, 8.22, 12.22], [-2.72, 4.57, 12.22], [-2.72, 4.37, 14.93], [-2.72, 8.41, 14.93], [0.0, 6.39, 14.93], [-2.72, 1.83, 14.93], [-5.43, 4.57, 14.93], [-5.43, 4.37, 17.65], [-2.72, 2.02, 17.65], [-2.72, 6.39, 17.65], [-2.72, 8.22, 17.65], [-2.72, 4.57, 17.65], [-2.72, 4.37, 20.37], [-2.72, 8.41, 20.37], [0.0, 6.39, 20.37], [-2.72, 1.83, 20.37], [-5.43, 4.57, 20.37], [-5.43, 4.37, 23.08], [-2.72, 2.02, 23.08], [-2.72, 6.39, 23.08], [-2.72, 8.22, 23.08], [-2.72, 4.57, 23.08], [-2.74, 4.33, 25.84], [-2.72, 8.35, 25.74], [-0.0, 6.39, 25.88], [-2.76, 1.81, 25.91], [-5.49, 4.49, 25.81], [-5.64, 4.24, 28.43], [-2.97, 2.16, 28.67], [-2.84, 6.3, 28.67], [-2.89, 8.14, 28.78], [-2.93, 4.51, 28.41], [-8.63, 6.5, 48.9], [-11.46, 6.02, 49.22], [-1.31, 1.19, 48.61], [0.78, 2.16, 48.51], [-1.17, 1.12, 46.5], [-9.42, 6.99, 46.32], [0.87, 2.12, 46.29], [-12.1, 6.34, 46.01], [0.86, 2.14, 44.04], [-8.67, 4.72, 43.78], [-12.07, 6.3, 43.77], [-10.06, 7.28, 43.51], [-12.04, 6.3, 41.55], [0.15, 2.48, 41.29], [-10.03, 7.26, 41.28], [-9.38, 5.04, 41.02], [-10.0, 7.26, 39.06], [-12.75, 6.64, 38.8], [-9.35, 5.02, 38.79], [-0.55, 2.8, 38.53], [-9.32, 5.02, 36.57], [-10.71, 7.6, 36.31], [-0.52, 2.78, 36.3], [0.13, 0.57, 36.04], [-0.5, 2.72, 34.09], [-10.04, 5.33, 33.67], [0.12, 0.48, 33.83], [-11.43, 7.88, 33.53], [0.08, 0.49, 31.68], [0.22, 6.25, 31.28], [-10.24, 11.07, 31.15], [-10.98, 5.78, 30.8], [-1.84, 3.3, 48.9], [-4.67, 2.82, 49.22], [-8.1, 4.39, 48.61], [-6.01, 5.36, 48.51], [-7.96, 4.31, 46.5], [-2.63, 3.79, 46.32], [-5.92, 5.32, 46.29], [-5.31, 3.15, 46.01], [-5.93, 5.34, 44.04], [-1.88, 1.53, 43.78], [-5.28, 3.1, 43.77], [-3.27, 4.08, 43.51], [-5.25, 3.1, 41.55], [-6.64, 5.68, 41.29], [-3.24, 4.06, 41.28], [-2.59, 1.85, 41.02], [-3.21, 4.06, 39.06], [-5.96, 3.44, 38.8], [-2.56, 1.82, 38.79], [-7.34, 6.0, 38.53], [-2.53, 1.82, 36.57], [-3.92, 4.4, 36.31], [-7.31, 5.98, 36.3], [-6.66, 3.76, 36.04], [-7.27, 5.98, 34.03], [-3.22, 2.13, 33.81], [-6.61, 3.8, 33.74], [-4.57, 4.84, 33.57], [-6.4, 3.83, 31.5], [-6.52, 9.49, 31.15], [-3.03, 8.03, 31.21], [-3.78, 2.65, 31.16], [-7.27, 9.69, 48.9], [-10.1, 9.21, 49.22], [0.05, 4.39, 48.61], [2.14, 5.36, 48.51], [0.19, 4.31, 46.5], [-8.06, 10.19, 46.32], [2.23, 5.32, 46.29], [-10.74, 9.54, 46.01], [2.22, 5.34, 44.04], [-7.32, 7.92, 43.78], [-10.71, 9.49, 43.77], [-8.7, 10.48, 43.51], [-10.68, 9.49, 41.55], [1.51, 5.68, 41.29], [-8.67, 10.45, 41.28], [-8.02, 8.24, 41.02], [-8.64, 10.45, 39.06], [-11.39, 9.84, 38.8], [-7.99, 8.22, 38.79], [0.8, 6.0, 38.53], [-7.96, 8.22, 36.57], [-9.35, 10.79, 36.31], [0.83, 5.98, 36.3], [1.48, 3.76, 36.04], [0.85, 5.91, 34.08], [-8.68, 8.56, 33.67], [1.5, 3.74, 33.81], [-10.09, 11.11, 33.52], [1.4, 3.7, 31.65], [-1.1, 3.04, 31.26], [-11.55, 7.86, 31.43], [-9.71, 8.95, 30.95], [-0.48, 6.5, 48.9], [-3.31, 6.02, 49.22], [-6.74, 7.58, 48.61], [-4.65, 8.55, 48.51], [-6.6, 7.51, 46.5], [-1.27, 6.99, 46.32], [-4.56, 8.51, 46.29], [-3.95, 6.34, 46.01], [-4.57, 8.54, 44.04], [-0.53, 4.72, 43.78], [-3.92, 6.3, 43.77], [-1.91, 7.28, 43.51], [-3.89, 6.3, 41.55], [-5.28, 8.88, 41.29], [-1.88, 7.26, 41.28], [-1.23, 5.04, 41.02], [-1.85, 7.26, 39.06], [-4.6, 6.64, 38.8], [-1.2, 5.02, 38.79], [-5.99, 9.2, 38.53], [-1.17, 5.02, 36.57], [-2.56, 7.6, 36.31], [-5.96, 9.17, 36.3], [-5.31, 6.96, 36.04], [-5.93, 9.19, 34.01], [-1.83, 5.36, 33.87], [-5.25, 7.03, 33.74], [-3.27, 8.07, 33.54], [-5.15, 6.96, 31.47], [-7.92, 6.29, 31.14], [-4.3, 4.8, 31.48], [-2.46, 5.92, 31.36]], "relaxed_positions_A": [[-8.15, 10.69, 6.84], [-5.43, 8.48, 6.84], [-8.15, 6.39, 6.78], [-8.15, 8.21, 6.89], [-8.16, 4.57, 6.89], [-8.15, 4.38, 9.52], [-8.15, 8.41, 9.52], [-5.43, 6.39, 9.48], [-5.43, 8.21, 9.48], [-8.15, 10.96, 9.49], [-8.15, 10.76, 12.22], [-5.43, 8.41, 12.22], [-2.72, 6.39, 12.22], [-8.15, 8.22, 12.22], [-8.15, 4.57, 12.22], [-8.15, 4.37, 14.93], [-8.15, 8.41, 14.93], [-5.43, 6.39, 14.93], [-5.43, 8.22, 14.93], [-8.15, 10.96, 14.93], [-8.15, 10.76, 17.65], [-5.43, 8.41, 17.65], [-8.15, 6.39, 17.65], [-8.15, 8.22, 17.65], [-8.15, 4.57, 17.65], [-8.15, 4.37, 20.37], [-8.15, 8.41, 20.37], [-5.43, 6.39, 20.37], [-5.43, 8.22, 20.37], [-8.15, 10.96, 20.37], [-8.15, 10.76, 23.08], [-5.43, 8.41, 23.08], [-8.15, 6.39, 23.08], [-8.15, 8.22, 23.08], [-8.15, 4.57, 23.08], [-8.17, 4.34, 25.72], [-8.14, 8.48, 25.72], [-5.46, 6.31, 25.77], [-5.38, 8.14, 25.72], [-8.18, 11.05, 25.78], [-8.09, 10.87, 28.53], [-5.47, 8.34, 28.29], [-8.13, 6.34, 28.18], [-7.99, 8.15, 28.24], [-8.22, 4.52, 28.32], [0.0, 4.3, 6.84], [-10.86, 8.48, 6.84], [2.71, 6.39, 6.78], [-0.0, 1.82, 6.89], [-10.88, 10.96, 6.89], [-10.87, 10.77, 9.52], [-0.0, 2.02, 9.52], [-10.87, 6.39, 9.48], [-10.87, 8.21, 9.48], [-0.01, 4.57, 9.49], [0.0, 4.37, 12.22], [-10.86, 8.41, 12.22], [-8.15, 6.39, 12.22], [0.0, 1.83, 12.22], [-10.86, 10.96, 12.22], [-10.86, 10.76, 14.93], [0.0, 2.02, 14.93], [-10.86, 6.39, 14.93], [-10.86, 8.22, 14.93], [0.0, 4.57, 14.93], [0.0, 4.37, 17.65], [-10.86, 8.41, 17.65], [0.0, 0.0, 17.65], [0.0, 1.83, 17.65], [-10.86, 10.96, 17.65], [-10.86, 10.76, 20.37], [0.0, 2.02, 20.37], [-10.86, 6.39, 20.37], [-10.86, 8.22, 20.37], [0.0, 4.57, 20.37], [0.0, 4.37, 23.08], [-10.86, 8.41, 23.08], [0.0, 0.0, 23.08], [0.0, 1.83, 23.08], [-10.86, 10.96, 23.08], [-10.84, 10.82, 25.79], [0.02, 2.02, 25.87], [-10.84, 6.48, 25.81], [-10.82, 8.3, 25.79], [0.03, 4.56, 25.86], [0.13, 4.35, 28.44], [-10.59, 8.57, 28.51], [-13.48, 6.56, 28.67], [0.22, 1.97, 28.54], [-10.82, 11.12, 28.74], [-5.43, 4.3, 6.84], [-2.72, 2.09, 6.84], [-2.72, 6.39, 6.78], [-2.72, 8.21, 6.89], [-2.73, 4.57, 6.89], [-2.72, 4.38, 9.52], [-2.72, 8.41, 9.52], [-0.0, 6.39, 9.48], [-2.72, 1.82, 9.48], [-5.44, 4.57, 9.49], [-5.43, 4.37, 12.22], [-2.72, 2.02, 12.22], [2.72, 6.39, 12.22], [-2.72, 8.22, 12.22], [-2.72, 4.57, 12.22], [-2.72, 4.37, 14.93], [-2.72, 8.41, 14.93], [0.0, 6.39, 14.93], [-2.72, 1.83, 14.93], [-5.43, 4.57, 14.93], [-5.43, 4.37, 17.65], [-2.72, 2.02, 17.65], [-2.72, 6.39, 17.65], [-2.72, 8.22, 17.65], [-2.72, 4.57, 17.65], [-2.72, 4.37, 20.37], [-2.72, 8.41, 20.37], [0.0, 6.39, 20.37], [-2.72, 1.83, 20.37], [-5.43, 4.57, 20.37], [-5.43, 4.37, 23.08], [-2.72, 2.02, 23.08], [-2.72, 6.39, 23.08], [-2.72, 8.22, 23.08], [-2.72, 4.57, 23.08], [-2.75, 4.34, 25.85], [-2.72, 8.35, 25.78], [-0.0, 6.39, 25.86], [-2.76, 1.81, 25.87], [-5.5, 4.49, 25.8], [-5.65, 4.23, 28.5], [-2.98, 2.15, 28.71], [-2.85, 6.27, 28.71], [-2.9, 8.12, 28.74], [-2.93, 4.49, 28.41], [-8.62, 6.5, 48.86], [-11.45, 6.02, 49.19], [-1.3, 1.19, 48.58], [0.79, 2.16, 48.48], [-1.16, 1.12, 46.47], [-9.41, 6.99, 46.28], [0.88, 2.12, 46.26], [-12.09, 6.34, 45.98], [0.87, 2.14, 44.01], [-8.66, 4.72, 43.75], [-12.06, 6.3, 43.74], [-10.05, 7.28, 43.47], [-12.03, 6.3, 41.52], [0.17, 2.48, 41.26], [-10.02, 7.26, 41.25], [-9.37, 5.04, 40.98], [-9.99, 7.26, 39.03], [-12.74, 6.64, 38.77], [-9.34, 5.02, 38.76], [-0.54, 2.8, 38.49], [-9.31, 5.02, 36.54], [-10.7, 7.6, 36.28], [-0.51, 2.78, 36.26], [0.14, 0.57, 36.0], [-0.47, 2.71, 34.07], [-10.03, 5.33, 33.69], [0.13, 0.5, 33.82], [-11.43, 7.9, 33.52], [0.1, 0.49, 31.67], [0.23, 6.25, 31.31], [-10.24, 11.08, 31.19], [-10.99, 5.8, 30.78], [-1.83, 3.3, 48.86], [-4.66, 2.82, 49.19], [-8.09, 4.39, 48.58], [-6.0, 5.36, 48.48], [-7.95, 4.31, 46.47], [-2.62, 3.79, 46.28], [-5.91, 5.32, 46.26], [-5.29, 3.15, 45.98], [-5.92, 5.34, 44.01], [-1.87, 1.53, 43.75], [-5.27, 3.1, 43.74], [-3.26, 4.08, 43.47], [-5.24, 3.1, 41.52], [-6.62, 5.68, 41.26], [-3.23, 4.06, 41.25], [-2.58, 1.85, 40.98], [-3.2, 4.06, 39.03], [-5.94, 3.44, 38.77], [-2.55, 1.82, 38.76], [-7.33, 6.0, 38.49], [-2.52, 1.82, 36.54], [-3.91, 4.4, 36.28], [-7.3, 5.98, 36.26], [-6.65, 3.76, 36.0], [-7.24, 5.97, 34.02], [-3.21, 2.13, 33.81], [-6.6, 3.8, 33.75], [-4.58, 4.85, 33.56], [-6.38, 3.84, 31.49], [-6.5, 9.5, 31.18], [-3.04, 8.03, 31.24], [-3.8, 2.66, 31.15], [-7.26, 9.69, 48.86], [-10.09, 9.21, 49.19], [0.06, 4.39, 48.58], [2.15, 5.36, 48.48], [0.2, 4.31, 46.47], [-8.05, 10.19, 46.28], [2.24, 5.32, 46.26], [-10.73, 9.54, 45.98], [2.23, 5.34, 44.01], [-7.3, 7.92, 43.75], [-10.7, 9.5, 43.74], [-8.69, 10.48, 43.47], [-10.67, 9.49, 41.52], [1.52, 5.68, 41.26], [-8.66, 10.45, 41.25], [-8.01, 8.24, 40.98], [-8.63, 10.45, 39.03], [-11.38, 9.84, 38.77], [-7.98, 8.22, 38.76], [0.82, 6.0, 38.49], [-7.95, 8.22, 36.54], [-9.34, 10.79, 36.28], [0.85, 5.98, 36.26], [1.5, 3.76, 36.0], [0.88, 5.91, 34.06], [-8.67, 8.56, 33.68], [1.5, 3.75, 33.81], [-10.1, 11.12, 33.49], [1.42, 3.7, 31.64], [-1.1, 3.03, 31.27], [-11.55, 7.87, 31.44], [-9.71, 8.98, 30.94], [-0.47, 6.5, 48.86], [-3.3, 6.02, 49.19], [-6.73, 7.58, 48.58], [-4.64, 8.55, 48.48], [-6.59, 7.51, 46.47], [-1.26, 6.99, 46.28], [-4.55, 8.51, 46.26], [-3.94, 6.34, 45.98], [-4.56, 8.54, 44.01], [-0.51, 4.72, 43.75], [-3.91, 6.3, 43.74], [-1.9, 7.28, 43.47], [-3.88, 6.3, 41.52], [-5.27, 8.88, 41.26], [-1.87, 7.26, 41.25], [-1.22, 5.04, 40.98], [-1.84, 7.26, 39.03], [-4.59, 6.64, 38.77], [-1.19, 5.02, 38.76], [-5.97, 9.2, 38.49], [-1.16, 5.02, 36.54], [-2.55, 7.6, 36.28], [-5.94, 9.17, 36.26], [-5.3, 6.96, 36.0], [-5.89, 9.18, 34.0], [-1.82, 5.36, 33.86], [-5.24, 7.03, 33.75], [-3.28, 8.08, 33.51], [-5.13, 6.96, 31.46], [-7.92, 6.3, 31.16], [-4.31, 4.82, 31.49], [-2.47, 5.93, 31.3]], "largest_force_eV_per_A": 0.063}, "notes_on_the_results": {"warnings": ["In the slab of RbLuO₂, the elements' potentials have shifted from the bulk's by amounts that differ by 0.43 eV, and their mean places its edges."]}, "run_times": ["structure search with the learned potential PET-MAD and D3 (263 atoms): 342 s on 16 vCPUs (AMD EPYC).", "r²SCAN+rVV10 potentials and edges of a bulk crystal in our DFT code (5 atoms): 4 s on 16 vCPUs (AMD EPYC).", "HSE06 band edges of a bulk crystal in our DFT code (5 atoms): 6 s on 16 vCPUs (AMD EPYC).", "r²SCAN+rVV10 potentials and edges of a bulk crystal in our DFT code (4 atoms): 2 s on 16 vCPUs (AMD EPYC).", "HSE06 band edges of a bulk crystal in our DFT code (4 atoms): 14 s on 16 vCPUs (AMD EPYC).", "r²SCAN+rVV10 relaxation of a slab in our DFT code, 3 runs (128 to 263 atoms): 665 to 4,605 s each on 16 vCPUs (AMD EPYC).", "r²SCAN+rVV10 single point of a slab in our DFT code (263 atoms): 1,711 s on 60 vCPUs (Intel Xeon).", "r²SCAN+rVV10 relaxation of a slab in our DFT code (135 atoms): 127 s on 16 vCPUs (AMD EPYC).", "r²SCAN+rVV10 single point of a slab in our DFT code (135 atoms): 213 s on 16 vCPUs (AMD EPYC).", "r²SCAN+rVV10 single point of a slab in our DFT code (128 atoms): 199 s on 16 vCPUs (AMD EPYC)."]}